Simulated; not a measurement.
{"series": "Adsorption of the radicals CH3, NH2, OH and F on Pt(111), with a quarter layer of O in fcc hollows (2×2)", "what_changes": "the element", "about": "These values are gathered from the members' own records, and the series may have further members that aren't given here. A pair of members is compared in the methods that have both. The methods disagree on it if two put it in opposite orders, each by more than any stated margin, and it's otherwise too close to tell if one is within that margin. Signs are counted likewise. A percentage is null where the mean size is within the margin. Agreement between methods doesn't show that they're right.", "quantities": [{"quantity": "adsorption energy, in eV", "methods_and_checks": ["Plane-wave PAW DFT, with one adsorbate in a periodic slab's cell. A learned potential proposed the poses, r²SCAN+rVV10 relaxed the best, and the other functionals took its lowest structure, which they relaxed again on metals and left as it was elsewhere, so another form may be lower in them. Each value is for the lowest structure found in which the adsorbate stays whole, counted from the clean slab and the free adsorbate, and is negative for binding. A member that reacted in every start, or in effect in its lowest structure, is missing. Reactions weren't searched for and no barrier was calculated, so a member with no remark on a lower product may be only metastable too. Members can also differ in their cell, as each one's coverage shows, and unlike surfaces in their slab's thickness and in how fully they're ended."], "members": [{"member": "NH2", "note": "0.9 per nm²; N bonded to the surface's Pt at 2.05 Å; its class is unchecked against measurements", "r²SCAN+rVV10": -2.3, "rev-vdW-DF2": -2.35, "vdW-DF2": -2.03, "RPBE": -1.7}, {"member": "OH", "note": "0.9 per nm²; O bonded to the surface's Pt at 1.97 Å; its class is unchecked against measurements; its own record has a doubt", "r²SCAN+rVV10": -2.24, "rev-vdW-DF2": -2.35, "vdW-DF2": -1.98, "RPBE": -1.83}, {"member": "F", "note": "0.9 per nm²; F bonded to the surface's Pt at 1.96 Å; its class is unchecked against measurements; its own record has a doubt", "r²SCAN+rVV10": -3.01, "rev-vdW-DF2": -3.15, "vdW-DF2": -2.9, "RPBE": -2.7}], "agreement": {"margin": 0.05, "all methods": {"on_each_member's_sign": {"agree": 3, "disagree": 0}, "on_each_pair's_order": {"agree": 2, "disagree": 1}}, "rev-vdW-DF2 against r²SCAN+rVV10": {"on_each_member's_sign": {"agree": 3, "disagree": 0}, "on_each_pair's_order": {"agree": 2, "disagree": 0, "too_close_to_tell": 1}, "mean_difference": -0.1, "mean_absolute_difference_as_percent_of_the_mean_size": 4.0, "mean_absolute_difference_in_changes_between_members_as_percent_of_their_mean_size": 11.7}, "vdW-DF2 against r²SCAN+rVV10": {"on_each_member's_sign": {"agree": 3, "disagree": 0}, "on_each_pair's_order": {"agree": 2, "disagree": 0, "too_close_to_tell": 1}, "mean_difference": 0.213, "mean_absolute_difference_as_percent_of_the_mean_size": 8.5, "mean_absolute_difference_in_changes_between_members_as_percent_of_their_mean_size": 20.8}, "RPBE against r²SCAN+rVV10": {"on_each_member's_sign": {"agree": 3, "disagree": 0}, "on_each_pair's_order": {"agree": 2, "disagree": 1}, "mean_difference": 0.44, "mean_absolute_difference_as_percent_of_the_mean_size": 17.5, "mean_absolute_difference_in_changes_between_members_as_percent_of_their_mean_size": 37.7}}}]}